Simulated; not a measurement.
{"formula": "MgAu7", "space_group": "I4/mmm", "property": "orbital make-up of the electronic states", "method": {"name": "r²SCAN, with Löwdin's projections of the states", "program": "our DFT code", "known_error": "In our tests on 61 crystals, our DFT code and VASP agreed within 0.05 eV on a centre and 1 point on a share nine times in ten, but another choice of orbitals often changes a share by 10 to 60% of itself, and typically moves a centre by 0.1 eV, or by 0.3 for an early metal's d and 0.7 for a metal's p."}, "notes": ["Our DFT code projects the states on free atoms' orbitals, made orthogonal by Löwdin's method, and our own script averages over energy, so counts and shares are approximate.", "A shell's centre is the mean energy of the middle 80% of its filled states, over all its element's atoms, and its marks are the means around their 10% and 90% points. Its count includes its share of the bonds, so a formally empty shell has one too.", "Energies are from the Fermi level, and states are counted down to −12 eV. A shell may have gaps between its marks, so its centre is a mean and needn't be a level. Weight in a distant band can pull a mark far out, and the centre too.", "Densities of states are of both spins, and are converged to about 5%, except beside narrow peaks and in dips. Those at the Fermi level are averaged over about 0.1 eV, so beside a steep edge they take in its tail.", "These states are calculated without spin–orbit coupling, which would split Au 5d."], "caution": "Some of these results are doubtful; see the notes after them.", "structure": {"cell": {"a": 4.081, "c": 16.702}, "sites": [["Mg", "2a", 0, 0, 0], ["Au", "2b", 0, 0, 0.5], ["Au", "4e", 0, 0, 0.2528], ["Au", "8g", 0, 0.5, 0.1222]], "relaxed_in": "r²SCAN", "starting_structure": "a guess, made by putting other elements into another crystal's structure, and relaxing or resizing it with learned potentials"}, "values": {"filled_shells": {"Au 5d": {"electrons_per_atom": 9.8, "centre_eV": -4.47, "lower_mark_eV": -6.4, "upper_mark_eV": -2.5}}, "states_at_the_fermi_level_per_eV_per_atom": 0.26, "mean_states_per_eV_per_atom_in_ranges_from_the_fermi_level": {"−1.5 to 0 eV": 0.3, "−0.3 to 0 eV": 0.28, "0 to 0.3 eV": 0.24, "0 to 1.5 eV": 0.26}, "shares_at_the_fermi_level_percent": {"Au 5d": 26, "the rest": 74}, "states_at_the_fermi_level_per_eV_per_atom_of_its_element": {"Au 5d": 0.076}}, "ground_state": {"method": "r²SCAN", "program": "our DFT code", "energy_above_hull_meV_per_atom": 0, "magnetic_order": "none"}, "notes_on_the_results": {"notes": ["Within 1.5 eV of the Fermi level the density of states, per eV and atom and averaged over about 0.1 eV, is highest (0.34) at −1.35 eV. Within 1.5 eV of the Fermi level it is lowest (0.23) at +0.50 eV.", "The rest of the states lies in shells that aren't named, such as most elements' outer s, or in no orbital, as between the atoms. At the Fermi level it is so large that the named shells are a poor description. Most metals' empty p shells aren't projected on, so their neighbours' counts and shares take in part of that weight.", "The remaining notes are on the crystal's structure and ground state.", "An estimate puts this formula's other structure higher. It rests on a stored DFT result in VASP's r²SCAN+D3, shifted by a fit to the scale of our DFT code's r²SCAN. Only the shift depends on a structure that a learned potential relaxed."]}, "run_times": {"this_property": ["Our DFT code, r²SCAN single point with density of states (8 atoms, 9×9×9 k-mesh, 17×17×17 k-mesh for the density of states): 29 s on 16 vCPUs (AMD EPYC)."]}}